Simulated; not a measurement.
{"formula": "Cs6NiSi2S8", "space_group": "P-1", "property": "orbital make-up of the electronic states", "method": {"name": "r²SCAN+rVV10, with Löwdin's projections of the states", "program": "our DFT code", "known_error": "In our tests on 61 crystals, our DFT code and VASP agreed within 0.05 eV on a centre and 1 point on a share nine times in ten, but another choice of orbitals often changes a share by 10 to 60% of itself, and typically moves a centre by 0.1 eV, or by 0.3 for an early metal's d and 0.7 for a metal's p."}, "notes": ["Our DFT code projects the states on free atoms' orbitals, made orthogonal by Löwdin's method, and our own script averages over energy, so counts and shares are approximate.", "A shell's centre is the mean energy of the middle 80% of its filled states, over all its element's atoms, and its marks are the means around their 10% and 90% points. Its count includes its share of the bonds, so a formally empty shell has one too.", "Energies are from the valence-band top, and states are counted down to −12 eV, or −17 for Cs 5p, Si 3p and S 3p. A shell may have gaps between its marks, so its centre is a mean and needn't be a level. Weight in a distant band can pull a mark far out, and the centre too.", "The shares of the highest filled and the lowest empty state are means over any states that are degenerate with them. Those within 0.3 eV can differ, since a flatter band nearby can outweigh that state.", "The rest of the states lies in shells that aren't named, such as most elements' outer s, or in no orbital, as between the atoms. Most metals' empty p shells aren't projected on, so their neighbours' counts and shares take in part of that weight.", "The empty d shell of Cs isn't projected on, so the other atoms' shares take in part of that weight.", "These states are calculated without spin–orbit coupling, which would split Cs 5p.", "The remaining notes are on the crystal's structure and ground state.", "The gap in r²SCAN+rVV10 is typically 20 to 30% too narrow, by our tests."], "structure": {"cell": {"a": 7.482, "b": 8.169, "c": 9.521, "alpha": 88.12, "beta": 89.63, "gamma": 73.02}, "sites": [["Cs", "2i", 0.1892, 0.1805, 0.519], ["Cs", "2i", 0.2608, 0.2825, 0.0222], ["Cs", "2i", 0.339, 0.6364, 0.347], ["Ni", "1a", 0, 0, 0], ["Si", "2i", 0.2138, 0.7552, 0.7763], ["S", "2i", 0.0269, 0.0217, 0.23], ["S", "2i", 0.1554, 0.5367, 0.7001], ["S", "2i", 0.2327, 0.7545, 0.0011], ["S", "2i", 0.4467, 0.7993, 0.675]], "relaxed_in": "r²SCAN+rVV10", "starting_structure": "a guess, made by putting other elements into another crystal's structure, and relaxing or resizing it with learned potentials"}, "values": {"filled_shells": {"Cs 5p": {"electrons_per_atom": 6.0, "centre_eV": -8.59, "lower_mark_eV": -9.0, "upper_mark_eV": -8.3}, "Ni 3d": {"electrons_per_atom": 8.7, "centre_eV": -0.95, "lower_mark_eV": -3.3, "upper_mark_eV": 0.0}, "Si 3p": {"electrons_per_atom": 2.2, "centre_eV": null, "lower_mark_eV": null, "upper_mark_eV": -3.4}, "S 3p": {"electrons_per_atom": 5.0, "centre_eV": -2.43, "lower_mark_eV": -5.2, "upper_mark_eV": -1.0}}, "shares_within_0.3_eV_of_the_valence_band_top_percent": {"Ni 3d": 69, "S 3p": 27, "the rest": 3}, "shares_within_0.3_eV_of_the_conduction_band_bottom_percent": {"Ni 3d": 43, "S 3p": 42, "Si 3p": 2, "the rest": 13}, "shares_of_the_highest_filled_state_percent": {"Ni 3d": 64, "S 3p": 34, "the rest": 2}, "shares_of_the_lowest_empty_state_percent": {"Ni 3d": 43, "S 3p": 38, "Si 3p": 3, "the rest": 16}}, "ground_state": {"method": "r²SCAN+rVV10", "program": "our DFT code", "energy_above_hull_meV_per_atom": 4, "magnetic_order": "none"}, "notes_on_the_results": {"notes": ["Part of Si 3p lies far down, among the s bands, which pull its lower mark down to −12.7 eV, and can pull its centre too, which comes out at −7.11 eV, so neither is given as a value.", "The highest energy at which Cs 5p holds most of the states is −8.29 eV, and the next band begins 1.30 eV above that."]}, "run_times": {"this_property": ["Our DFT code, r²SCAN+rVV10 single point with density of states (17 atoms, 48 k-points, 336-point k-mesh for the density of states): 79 s on 16 vCPUs (AMD EPYC)."]}}